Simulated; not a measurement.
{"material": "P4/mmm TiAlN₂(001) [rock salt (100)] on F-43m AlSb(100)", "family": "metals on semiconductors and insulators", "design": {"substrate": "AlSb", "film": "TiAlN2", "fit": 1}, "method": "One abrupt interface between two stoichiometric slabs in vacuum, at 0 K, with the film strained to the substrate. Indices are on the axes of each space group's standard setting. Each crystal was relaxed beforehand in r²SCAN+rVV10 in VASP. The learned potential PET-MAD ranked its faces and endings, and with D3 chose the arrangement, and but for magnetic metals and some other magnets set the film's thinning and inner displacements and each slab's far face, which DFT holds as they are. r²SCAN+rVV10 in our DFT code (PAW, 480 eV, dipole correction) relaxed up to 6 Å on each side of the interface, and the same atoms of each slab alone, for up to three pairs of endings. The values are those of the pair with the highest work of separation less the cost of its two cuts, which is the potential's less what the bare slabs gain in DFT. Band edges are those of the unstrained bulk crystals in HSE06, plus any spin–orbit shift from r²SCAN in VASP, lined up by the atoms' potentials in each slab's middle, and followed to the interface along any field there.", "check_against_measurements": {"summary": "The barriers were compared with published measurements on 249 pairs, whatever face was measured and with a pair's two barriers related by its measured gap, and were 0.45 eV off for electrons and 0.53 for holes (root mean square), with the largest misses on wide gaps. Their differences between two substrates under one metal beat predicting none, though for electrons only narrowly without the gaps of over 5 eV, but those between two metals on one substrate didn't: they were 0.44 eV off against 0.38, though 70% of those measured at 0.2 eV or more had the right sign. The works were compared with those of 62 pairs, mostly from liquid drops on ceramics or glass and then raised by 28% (the median by which the solid metals' calculated surface energies exceed their liquids' measured surface tensions), and were 0.76 J/m² too high on average, most of all on nitrides, SiC and diamond, and their differences were worse than predicting none (1.04 against 0.54 J/m²). The dipole is unchecked. Where two metals' barriers were calculated to differ by 0.65 eV or more, the measured difference was typically a third of that, so a ranking of metals is the calculation's, and may not hold in real contacts. The 25 electron barriers that were calculated at 0.6 eV or less, with 1.5 eV or more for holes, were 0.5 eV too low on average. About a fifth of the library was added after this comparison: most of its magnets, ordered alloys and semimetals, every crystal of over 24 atoms, and those with Pr, Nd or a noble gas. Eleven electron barriers with those metals, seven of them Cr's, were then 0.77 eV off, or 0.43 without Cr on BN, which was 2.2 eV too low. Three more were stopped unfinished.", "properties": {"electron barrier": {"bar": "missed, with an error in a change of substrate of 0.63 eV, against a bar of 0.40 and 1.31 for predicting no change", "least_change_taken_as_resolved": "0.65 eV"}, "hole barrier": {"bar": "missed, with an error in a change of substrate of 0.80 eV, against a bar of 0.40 and 1.71 for predicting no change", "least_change_taken_as_resolved": "0.8 eV"}}, "failed": {"a barrier's change between two metals on one substrate": "an error of 0.44 eV, against a bar of 0.40 and 0.38 for predicting no change", "work of separation": "an error in a change of 1.04 J/m², against a bar of 0.45 and 0.54 for predicting no change"}}, "known_limit": "Against measurements of liquid metals on crystals with a gap, this method's works of separation did worse than predicting no change. They are those of ideal, clean faces, and can be many times the measured ones, above all on diamond, SiC and nitrides. Our DFT code often warns that a k-mesh, which is shifted off Γ, lacks the crystal's symmetry. For 107 bulk crystals with that warning, the HSE06 gaps were within 0.1 eV of VASP's. Its effect on the slabs is untested.", "warnings": ["Under this face, TiAlN₂'s ordered cell has planes with unlike shares of Al and Ti, where a random alloy's are alike. So its bare levels and the values belong to this ordering and ending, and needn't be the alloy's.", "TiAlN₂ is a small ordered cell, which stands for a crystal whose mixed atoms are usually disordered.", "Nothing tests how far the two crystals would react in time, or whether this interface could be grown. Other faces, endings or oxygen contents can give very different values."], "caution": "Some of these results are doubtful; see the notes after them.", "substrate": {"formula": "AlSb", "space_group": "F-43m", "lattice_lengths_A": [6.165, 6.165, 6.165], "face": "(100)", "cells_in_the_ending": 2, "outer_planes_before_relaxing": "Al, Sb₂ at 1.5 Å", "on_the_relaxed_bare_face": "each element's outermost atom lies at a depth of 0.0 Å for Sb and 0.2 Å for Al", "hse06_gap_eV": 1.55, "r2scan_rvv10_gap_without_spin_orbit_coupling_eV": 1.45, "spin_orbit_coupling_included": true, "bare_ionisation_energy_eV": 5.07, "bare_electron_affinity_eV": 3.51}, "film": {"formula": "TiAlN2", "space_group": "P4/mmm", "lattice_lengths_A": [2.923, 2.923, 4.207], "face": "(001)", "cells_in_the_ending": 1, "outer_planes_before_relaxing": "TiN, AlN at 2.1 Å", "on_the_relaxed_bare_face": "each element's outermost atom lies at a depth of 0.0 Å for N, 0.0 Å for Ti and 2.1 Å for Al", "note": "The lattice lengths are the unstrained crystal's, and the bare levels the strained film's.", "bare_work_function_eV": 1.62}, "fit": "9 cells of TiAlN₂(001) on 4 of AlSb(100), with [010] along [01-1], in 76.0 Å² and 172 atoms; the film is strained by −0.6% and −0.6% in the plane and +0.8% along its normal", "values": {"electron_barrier_eV": 0.62, "hole_barrier_eV": 0.93, "work_of_separation_J_per_m2": 1.36, "shortest_distance_across_A": 2.02, "interface_dipole_eV": -2.51}, "standard_errors": {}, "definitions": {"electron_barrier_eV": "The substrate's conduction edge less the Fermi level.", "hole_barrier_eV": "The Fermi level less the substrate's valence edge.", "work_of_separation_J_per_m2": "The energy to part the interface into two relaxed slabs, with the film still strained.", "shortest_distance_across_A": "The shortest distance between an atom of the substrate and one of the film.", "interface_dipole_eV": "How far joining raises the film's levels against the substrate's, from where a common vacuum level puts them."}, "search": ["the learned potential PET-MAD, with D3's dispersion, relaxed 32 placings of 4 pairs of endings, and has a work of separation of 1.26 J/m² for this one", "AlSb(100) is made neutral by a partly filled outer plane, and ends, before relaxing and in 2 cells of its face, in Al, Sb₂ at 1.5 Å", "TiAlN₂ ends, before relaxing and in one cell of its face, in TiN, AlN at 2.1 Å", "TiAlN₂'s indices are on its ordered cell's axes, and its (001) is the (100) face of its parent rock salt"], "other_endings": ["in the same DFT with TiAlN₂ ending in AlN, TiN at 2.1 Å, which ranks 0.55 J/m² behind: electron barrier 1.15 eV, hole barrier 0.40 eV, dipole −2.14 eV and work of separation 0.83 J/m², with a bare work function of 2.52 eV for TiAlN₂ and N–Al nearest across (its joined cell's furthest atom, of Al, moved 1.58 Å; less sure, for a rearranged joined cell and a rearranged bare slab)", "in the same DFT with AlSb ending in Sb, Al₂ at 1.5 Å, which ranks 0.58 J/m² behind: electron barrier 0.88 eV, hole barrier 0.67 eV, dipole −3.37 eV and work of separation 1.11 J/m², with a bare ionisation energy of 5.66 eV for AlSb and N–Sb nearest across (its joined cell's furthest atom, of Sb, moved 0.93 Å; less sure, for states deep in a bare slab's gap)"], "bonding": "shortest distance across 2.02 Å (N–Al, the film's atom first); contacts within 1.17 times their covalent radii and 0.7 Å of both atoms' shortest: N–Al 1.3 per nm² at 2.02 Å, Ti–Al 2.6 per nm² at 2.73–2.96 Å, Ti–Sb 7.9 per nm² at 2.90–3.02 Å", "structure": {"cell_A": [[0.0, 8.719, 0.0], [-8.719, 0.0, 0.0], [0.0, 0.0, 50.4]], "symbols": "Al Sb Sb Al Al Sb Sb Al Al Sb Sb Al Al Sb Sb Al Al Sb Sb Al Al Sb Sb Al Al Sb Sb Al Al Sb Sb Al Al Sb Sb Al Al Sb Sb Al Al Sb Sb Al Al Sb Sb Al Al Sb Sb Al Al Sb Sb Al Al Sb Sb Al Al Sb Sb Al Al N Ti N Al N Ti N Al N Ti N Al N Ti N Al N Ti N Al N Ti N Al N Ti N Al N Ti N Al N Ti N Al N Ti N Al N Ti N Al N Ti N Al N Ti N Al N Ti N Al N Ti N Al N Ti N Al N Ti N Al N Ti N Al N Ti N Al N Ti N Al N Ti N Al N Ti N Al N Ti N Al N Ti N Al N Ti N Al N Ti N Al N Ti N", "substrate_atoms": 64, "positions_from_the_learned_potential_A": [[-8.71, 0.04, 8.43], [-6.8, 4.37, 7.7], [-1.9, 4.37, 7.7], [-6.52, 2.19, 9.28], [-2.18, 2.19, 9.28], [-8.71, 2.14, 10.87], [-8.71, 6.58, 10.88], [-0.0, 0.0, 12.41], [-0.0, 4.36, 12.41], [-6.54, 4.36, 13.95], [-2.18, 4.36, 13.95], [-6.54, 2.18, 15.49], [-2.18, 2.18, 15.49], [-8.72, 2.18, 17.04], [-8.72, 6.54, 17.04], [-8.72, 0.0, 18.58], [-8.72, 4.36, 18.58], [-6.54, 4.36, 20.12], [-2.18, 4.36, 20.12], [-6.54, 2.18, 21.66], [-2.18, 2.18, 21.66], [-8.72, 2.18, 23.2], [-8.72, 6.54, 23.2], [-8.72, 0.0, 24.74], [-0.0, 4.36, 24.74], [-6.55, 4.35, 26.14], [-2.16, 4.35, 26.38], [-6.52, 2.29, 27.7], [-2.21, 2.13, 27.92], [-8.57, 1.96, 29.36], [-8.58, 6.75, 29.37], [-0.83, 4.35, 30.22], [-4.35, 4.4, 8.43], [-2.44, 0.01, 7.7], [-6.26, 0.01, 7.7], [-2.16, 6.55, 9.28], [-6.54, 6.55, 9.28], [-4.35, 6.5, 10.87], [-4.35, 2.22, 10.88], [-4.36, 4.36, 12.41], [-4.36, 0.0, 12.41], [-2.18, 0.0, 13.95], [-6.54, 0.0, 13.95], [-2.18, 6.54, 15.49], [-6.54, 6.54, 15.49], [-4.36, 6.54, 17.04], [-4.36, 2.18, 17.04], [-4.36, 4.36, 18.58], [-4.36, 0.0, 18.58], [-2.18, 0.0, 20.12], [-6.54, 0.0, 20.12], [-2.18, 6.54, 21.66], [-6.54, 6.54, 21.66], [-4.36, 6.54, 23.2], [-4.36, 2.18, 23.2], [-4.36, 4.36, 24.74], [-4.36, 0.0, 24.74], [-2.19, 8.71, 26.31], [-6.52, 8.71, 26.29], [-2.21, 6.58, 27.92], [-6.52, 6.41, 27.7], [-4.48, 6.41, 29.36], [-4.48, 2.31, 29.36], [-5.98, 8.71, 29.34], [-6.49, 4.35, 42.62], [-5.04, 5.81, 42.7], [-5.03, 5.8, 40.54], [-6.49, 4.35, 40.53], [-6.49, 4.35, 38.44], [-5.03, 5.8, 38.44], [-5.04, 5.8, 36.34], [-6.49, 4.35, 36.37], [-6.49, 4.35, 34.22], [-5.05, 5.81, 34.27], [-5.03, 5.8, 32.14], [-6.48, 4.35, 32.2], [-6.49, 7.26, 42.62], [-5.04, 8.71, 42.7], [-5.03, 8.71, 40.54], [-6.49, 7.26, 40.53], [-6.49, 7.26, 38.44], [-5.03, 8.71, 38.44], [-5.04, 8.71, 36.35], [-6.49, 7.26, 36.38], [-6.51, 7.3, 34.21], [-5.05, 8.71, 34.26], [-5.03, 8.71, 32.07], [-6.5, 7.27, 32.25], [-6.49, 1.45, 42.62], [-5.04, 2.9, 42.7], [-5.03, 2.9, 40.54], [-6.49, 1.44, 40.53], [-6.49, 1.45, 38.44], [-5.03, 2.9, 38.44], [-5.04, 2.9, 36.34], [-6.49, 1.45, 36.38], [-6.51, 1.41, 34.21], [-5.05, 2.89, 34.27], [-5.03, 2.91, 32.14], [-6.5, 1.44, 32.25], [-3.58, 4.35, 42.62], [-2.13, 5.81, 42.7], [-2.13, 5.8, 40.54], [-3.58, 4.35, 40.53], [-3.58, 4.35, 38.44], [-2.13, 5.8, 38.44], [-2.13, 5.8, 36.34], [-3.58, 4.35, 36.36], [-3.59, 4.35, 34.26], [-2.12, 5.79, 34.27], [-2.18, 5.81, 32.18], [-3.6, 4.35, 32.29], [-3.58, 7.26, 42.62], [-2.13, 8.71, 42.7], [-2.13, 8.71, 40.54], [-3.58, 7.26, 40.53], [-3.58, 7.26, 38.44], [-2.13, 8.71, 38.44], [-2.13, 8.71, 36.35], [-3.58, 7.26, 36.36], [-3.6, 7.26, 34.26], [-2.13, 8.71, 34.31], [-2.11, 8.71, 32.29], [-3.56, 7.28, 32.3], [-3.58, 1.45, 42.62], [-2.13, 2.9, 42.7], [-2.13, 2.9, 40.54], [-3.58, 1.44, 40.53], [-3.58, 1.45, 38.44], [-2.13, 2.9, 38.44], [-2.13, 2.9, 36.34], [-3.58, 1.45, 36.36], [-3.6, 1.45, 34.26], [-2.12, 2.91, 34.27], [-2.18, 2.89, 32.18], [-3.56, 1.43, 32.3], [-0.67, 4.35, 42.62], [-7.94, 5.81, 42.7], [-7.94, 5.8, 40.54], [-0.67, 4.35, 40.53], [-0.67, 4.35, 38.44], [-7.94, 5.8, 38.44], [-7.94, 5.8, 36.35], [-0.67, 4.35, 36.37], [-0.67, 4.35, 34.24], [-7.94, 5.8, 34.27], [-7.93, 5.84, 32.12], [-0.66, 4.35, 32.24], [-0.67, 7.26, 42.62], [-7.94, 8.71, 42.7], [-7.94, 8.71, 40.54], [-0.67, 7.26, 40.53], [-0.67, 7.26, 38.44], [-7.94, 8.71, 38.44], [-7.94, 8.71, 36.35], [-0.67, 7.26, 36.37], [-0.63, 7.28, 34.24], [-7.93, 8.71, 34.32], [-7.92, 8.71, 31.64], [-0.69, 7.29, 32.3], [-0.67, 1.45, 42.62], [-7.94, 2.9, 42.7], [-7.94, 2.9, 40.54], [-0.67, 1.44, 40.53], [-0.67, 1.45, 38.44], [-7.94, 2.9, 38.44], [-7.94, 2.9, 36.34], [-0.67, 1.45, 36.37], [-0.63, 1.43, 34.25], [-7.94, 2.91, 34.27], [-7.93, 2.87, 32.12], [-0.69, 1.41, 32.3]], "relaxed_positions_A": [[-8.71, 0.04, 8.43], [-6.8, 4.37, 7.7], [-1.9, 4.37, 7.7], [-6.52, 2.19, 9.28], [-2.18, 2.19, 9.28], [-8.71, 2.14, 10.87], [-8.71, 6.58, 10.88], [0.0, 0.0, 12.41], [0.0, 4.36, 12.41], [-6.54, 4.36, 13.95], [-2.18, 4.36, 13.95], [-6.54, 2.18, 15.49], [-2.18, 2.18, 15.49], [-8.72, 2.18, 17.04], [-8.72, 6.54, 17.04], [-8.72, 0.0, 18.58], [-8.72, 4.36, 18.58], [-6.54, 4.36, 20.12], [-2.18, 4.36, 20.12], [-6.54, 2.18, 21.66], [-2.18, 2.18, 21.66], [-8.72, 2.18, 23.2], [-8.72, 6.54, 23.2], [-8.72, 0.0, 24.74], [0.0, 4.36, 24.74], [-6.55, 4.36, 26.15], [-2.16, 4.36, 26.39], [-6.5, 2.29, 27.73], [-2.19, 2.13, 27.95], [-8.56, 1.95, 29.38], [-8.56, 6.77, 29.38], [-0.86, 4.35, 30.22], [-4.35, 4.4, 8.43], [-2.44, 0.01, 7.7], [-6.26, 0.01, 7.7], [-2.16, 6.55, 9.28], [-6.54, 6.55, 9.28], [-4.35, 6.5, 10.87], [-4.35, 2.22, 10.88], [-4.36, 4.36, 12.41], [-4.36, 0.0, 12.41], [-2.18, 0.0, 13.95], [-6.54, 0.0, 13.95], [-2.18, 6.54, 15.49], [-6.54, 6.54, 15.49], [-4.36, 6.54, 17.04], [-4.36, 2.18, 17.04], [-4.36, 4.36, 18.58], [-4.36, 0.0, 18.58], [-2.18, 0.0, 20.12], [-6.54, 0.0, 20.12], [-2.18, 6.54, 21.66], [-6.54, 6.54, 21.66], [-4.36, 6.54, 23.2], [-4.36, 2.18, 23.2], [-4.36, 4.36, 24.74], [-4.36, 0.0, 24.74], [-2.19, 8.72, 26.3], [-6.52, 8.72, 26.27], [-2.18, 6.59, 27.95], [-6.5, 6.43, 27.74], [-4.45, 6.42, 29.4], [-4.45, 2.3, 29.4], [-6.01, 8.72, 29.38], [-6.5, 4.36, 42.71], [-5.05, 5.81, 42.8], [-5.04, 5.81, 40.63], [-6.5, 4.35, 40.63], [-6.5, 4.35, 38.54], [-5.04, 5.81, 38.54], [-5.05, 5.81, 36.41], [-6.5, 4.35, 36.45], [-6.51, 4.35, 34.27], [-5.06, 5.81, 34.32], [-5.04, 5.79, 32.17], [-6.5, 4.35, 32.23], [-6.5, 7.26, 42.71], [-5.05, 8.71, 42.8], [-5.04, 8.71, 40.63], [-6.5, 7.26, 40.63], [-6.5, 7.26, 38.54], [-5.04, 8.71, 38.54], [-5.07, 8.71, 36.43], [-6.5, 7.25, 36.46], [-6.52, 7.31, 34.22], [-5.05, 8.71, 34.32], [-5.06, 8.71, 31.94], [-6.51, 7.29, 32.27], [-6.5, 1.45, 42.71], [-5.05, 2.9, 42.8], [-5.04, 2.9, 40.63], [-6.5, 1.45, 40.63], [-6.5, 1.45, 38.54], [-5.04, 2.9, 38.54], [-5.05, 2.89, 36.41], [-6.5, 1.45, 36.46], [-6.52, 1.39, 34.22], [-5.06, 2.9, 34.32], [-5.04, 2.91, 32.17], [-6.51, 1.42, 32.27], [-3.59, 4.36, 42.71], [-2.14, 5.81, 42.8], [-2.14, 5.81, 40.63], [-3.59, 4.35, 40.63], [-3.59, 4.35, 38.54], [-2.14, 5.81, 38.54], [-2.14, 5.79, 36.4], [-3.6, 4.35, 36.43], [-3.61, 4.35, 34.31], [-2.12, 5.79, 34.31], [-2.2, 5.81, 32.23], [-3.61, 4.35, 32.3], [-3.59, 7.26, 42.71], [-2.14, 8.71, 42.8], [-2.14, 8.71, 40.63], [-3.59, 7.26, 40.63], [-3.59, 7.26, 38.54], [-2.14, 8.71, 38.54], [-2.13, 8.71, 36.41], [-3.59, 7.26, 36.44], [-3.63, 7.27, 34.3], [-2.14, 8.71, 34.35], [-2.12, 8.71, 32.33], [-3.58, 7.28, 32.33], [-3.59, 1.45, 42.71], [-2.14, 2.9, 42.8], [-2.14, 2.9, 40.63], [-3.59, 1.45, 40.63], [-3.59, 1.45, 38.54], [-2.14, 2.9, 38.54], [-2.14, 2.91, 36.4], [-3.59, 1.44, 36.44], [-3.63, 1.43, 34.3], [-2.13, 2.91, 34.31], [-2.2, 2.9, 32.23], [-3.58, 1.42, 32.33], [-0.68, 4.36, 42.71], [-7.95, 5.81, 42.8], [-7.95, 5.81, 40.63], [-0.68, 4.35, 40.63], [-0.68, 4.35, 38.54], [-7.95, 5.81, 38.54], [-7.95, 5.82, 36.42], [-0.67, 4.35, 36.44], [-0.66, 4.35, 34.27], [-7.94, 5.8, 34.31], [-7.94, 5.86, 32.14], [-0.66, 4.35, 32.23], [-0.68, 7.26, 42.71], [-7.95, 8.71, 42.8], [-7.95, 8.71, 40.63], [-0.68, 7.26, 40.63], [-0.68, 7.26, 38.54], [-7.95, 8.71, 38.54], [-7.93, 8.71, 36.44], [-0.68, 7.26, 36.45], [-0.63, 7.28, 34.28], [-7.94, 8.71, 34.38], [-7.95, 8.71, 31.61], [-0.69, 7.29, 32.33], [-0.68, 1.45, 42.71], [-7.95, 2.9, 42.8], [-7.95, 2.9, 40.63], [-0.68, 1.45, 40.63], [-0.68, 1.45, 38.54], [-7.95, 2.9, 38.54], [-7.95, 2.89, 36.42], [-0.68, 1.45, 36.45], [-0.63, 1.42, 34.28], [-7.94, 2.91, 34.31], [-7.94, 2.85, 32.14], [-0.69, 1.41, 32.33]], "largest_force_eV_per_A": 0.074}, "notes_on_the_results": {"warnings": ["The slab of AlSb carries a field, by which its levels are put 0.13 eV lower at the interface than in its middle. The values are less sure for that.", "AlSb's bare levels, and so the dipole, are those of its partly filled plane, and may be far from a real surface's. So may the line-up, where the crystals hardly bond.", "The joined cell has rearranged, moving an atom of Al in AlSb by 2.2 Å, and another search could end elsewhere.", "Alone, the slab of AlSb has rearranged, moving an atom of Al by 1.6 Å. Its bare levels are that slab's, and the work is measured against it."]}, "run_times": ["structure search with the learned potential PET-MAD and D3 (172 atoms): 322 s on 16 vCPUs (AMD EPYC).", "r²SCAN+rVV10 potentials and edges of a bulk crystal in our DFT code (2 atoms): 8 s on 16 vCPUs (AMD EPYC).", "HSE06 band edges of a bulk crystal in our DFT code (2 atoms): 15 s on 16 vCPUs (AMD EPYC).", "r²SCAN+rVV10 relaxation of a slab in our DFT code, 8 runs (64 to 172 atoms): 54 to 1,274 s each on 16 vCPUs (AMD EPYC, Intel Xeon).", "r²SCAN+rVV10 single point of a slab in our DFT code, 7 runs (64 to 172 atoms): 56 to 371 s each on 16 vCPUs (AMD EPYC, Intel Xeon)."]}